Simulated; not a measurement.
{"series": "Wet etching of SiF₃–N(SiH₃)₂ by water", "what_changes": "the number of explicit waters", "about": "These values are gathered from the members' own records, and the series may have further members that aren't given here. A pair of members is compared in the methods that have both. The methods disagree on it if two put it in opposite orders, each by more than any stated margin, and it's otherwise too close to tell if one is within that margin. Signs are counted likewise. A percentage is null where the mean size is within the margin. Agreement between methods doesn't show that they're right.", "quantities": [{"quantity": "the free-energy barrier at 25 °C, in kJ/mol, as the largest rise from the separate reactants, their complex or an intermediate", "methods_and_checks": ["Each cluster is a free molecule, whose name gives the bond that breaks after a dash, or as atoms 1 and 2 of its SMILES, and one step's rate isn't a film's etch rate. The functionals' values are def2-TZVPD single points by PySCF 2.15.1, in SMD water unless another continuum is named, on B3LYP-D4's structures, which a learned potential proposed, and with B3LYP-D4's vibrations. Any CCSD(T) is Psi4 1.11's DLPNO, with MP2's correction to the basis limit and ωB97M-V's solvation. The separate reactants are the cluster alone, and the etchant with its waters, each at 1 mol/L but for water, which is pure. Every method's barrier is along the path whose top is the lowest found by ωB97M-V, though it may start from a minimum beside that path, and every method's highest free energy is on that same path, which needn't be the lowest by the other methods. These calculations missed their check against measurements. ωB97M-V's barriers are 13 kJ/mol (17%) off on average for molecules in water, and order 49 of 53 clearly different pairs rightly, but its differences are about as far off as the measured ones are large. Against films' etch rates it's 27 kJ/mol (30%) off for Si, Ge and their compounds, and 44 (54%) too low for metals' oxides. It orders only 24 of 35 clear pairs of films rightly, and wrongly makes nitride faster than silica in dilute HF, and Ge slower than Si in H₂O₂."], "members": [{"member": "no further water molecules", "note": "Associative.", "ωB97M-V": 113.9, "PBE0-D3(BJ)": 109.0, "r²SCAN-D4": 103.0, "LC-ωPBE-D3(BJ)": 110.9, "CCSD(T)": 124.5, "ωB97M-V in C-PCM": 115.1}, {"member": "1 further water molecule", "note": "Associative. Its record lists a doubt.", "ωB97M-V": 62.0, "PBE0-D3(BJ)": 60.4, "r²SCAN-D4": 52.0, "LC-ωPBE-D3(BJ)": 59.0, "CCSD(T)": 77.2, "ωB97M-V in C-PCM": 73.1}, {"member": "2 further water molecules", "note": "Associative.", "ωB97M-V": 40.9, "PBE0-D3(BJ)": 48.1, "r²SCAN-D4": 36.7, "LC-ωPBE-D3(BJ)": 44.6, "CCSD(T)": 55.3, "ωB97M-V in C-PCM": 46.0}, {"member": "3 further water molecules", "note": "Associative.", "ωB97M-V": 31.1, "PBE0-D3(BJ)": 36.0, "r²SCAN-D4": 33.0, "LC-ωPBE-D3(BJ)": 32.8, "CCSD(T)": 45.9, "ωB97M-V in C-PCM": 42.5}, {"member": "4 further water molecules", "note": "Associative.", "ωB97M-V": 31.8, "PBE0-D3(BJ)": 34.1, "r²SCAN-D4": 30.7, "LC-ωPBE-D3(BJ)": 33.7, "ωB97M-V in C-PCM": 41.7}, {"member": "6 further water molecules", "note": "Associative. Its record lists a doubt.", "ωB97M-V": 33.4, "PBE0-D3(BJ)": 38.6, "r²SCAN-D4": 34.7, "LC-ωPBE-D3(BJ)": 36.9, "ωB97M-V in C-PCM": 36.3}], "agreement": {"margin": 4.0, "all methods": {"on_each_member's_sign": {"agree": 6, "disagree": 0}, "on_each_pair's_order": {"agree": 10, "disagree": 2, "too_close_to_tell": 3}}, "PBE0-D3(BJ) against ωB97M-V": {"on_each_member's_sign": {"agree": 6, "disagree": 0}, "on_each_pair's_order": {"agree": 12, "disagree": 0, "too_close_to_tell": 3}, "mean_difference": 2.18, "mean_absolute_difference_as_percent_of_the_mean_size": 8.3, "mean_absolute_difference_in_changes_between_members_as_percent_of_their_mean_size": 16.3}, "r²SCAN-D4 against ωB97M-V": {"on_each_member's_sign": {"agree": 6, "disagree": 0}, "on_each_pair's_order": {"agree": 10, "disagree": 0, "too_close_to_tell": 5}, "mean_difference": -3.83, "mean_absolute_difference_as_percent_of_the_mean_size": 9.4, "mean_absolute_difference_in_changes_between_members_as_percent_of_their_mean_size": 19.7}, "LC-ωPBE-D3(BJ) against ωB97M-V": {"on_each_member's_sign": {"agree": 6, "disagree": 0}, "on_each_pair's_order": {"agree": 12, "disagree": 0, "too_close_to_tell": 3}, "mean_difference": 0.8, "mean_absolute_difference_as_percent_of_the_mean_size": 5.4, "mean_absolute_difference_in_changes_between_members_as_percent_of_their_mean_size": 10.4}, "ωB97M-V in C-PCM against ωB97M-V": {"on_each_member's_sign": {"agree": 6, "disagree": 0}, "on_each_pair's_order": {"agree": 11, "disagree": 0, "too_close_to_tell": 4}, "mean_difference": 6.93, "mean_absolute_difference_as_percent_of_the_mean_size": 13.3, "mean_absolute_difference_in_changes_between_members_as_percent_of_their_mean_size": 15.7}, "CCSD(T) against ωB97M-V": {"on_each_member's_sign": {"agree": 4, "disagree": 0}, "on_each_pair's_order": {"agree": 6, "disagree": 0}, "mean_difference": 13.7, "mean_absolute_difference_as_percent_of_the_mean_size": 22.2, "mean_absolute_difference_in_changes_between_members_as_percent_of_their_mean_size": 5.3}}}, {"quantity": "the path's highest free energy above the separate reactants at 25 °C, in kJ/mol", "methods_and_checks": ["Each cluster is a free molecule, whose name gives the bond that breaks after a dash, or as atoms 1 and 2 of its SMILES, and one step's rate isn't a film's etch rate. The functionals' values are def2-TZVPD single points by PySCF 2.15.1, in SMD water unless another continuum is named, on B3LYP-D4's structures, which a learned potential proposed, and with B3LYP-D4's vibrations. Any CCSD(T) is Psi4 1.11's DLPNO, with MP2's correction to the basis limit and ωB97M-V's solvation. The separate reactants are the cluster alone, and the etchant with its waters, each at 1 mol/L but for water, which is pure. Every method's barrier is along the path whose top is the lowest found by ωB97M-V, though it may start from a minimum beside that path, and every method's highest free energy is on that same path, which needn't be the lowest by the other methods. These calculations missed their check against measurements. ωB97M-V's barriers are 13 kJ/mol (17%) off on average for molecules in water, and order 49 of 53 clearly different pairs rightly, but its differences are about as far off as the measured ones are large. Against films' etch rates it's 27 kJ/mol (30%) off for Si, Ge and their compounds, and 44 (54%) too low for metals' oxides. It orders only 24 of 35 clear pairs of films rightly, and wrongly makes nitride faster than silica in dilute HF, and Ge slower than Si in H₂O₂."], "members": [{"member": "no further water molecules", "ωB97M-V": 113.9, "PBE0-D3(BJ)": 109.0, "r²SCAN-D4": 103.0, "LC-ωPBE-D3(BJ)": 110.9, "CCSD(T)": 124.5, "ωB97M-V in C-PCM": 115.1}, {"member": "1 further water molecule", "ωB97M-V": 62.0, "PBE0-D3(BJ)": 60.4, "r²SCAN-D4": 52.0, "LC-ωPBE-D3(BJ)": 59.0, "CCSD(T)": 77.2, "ωB97M-V in C-PCM": 73.1}, {"member": "2 further water molecules", "ωB97M-V": 40.9, "PBE0-D3(BJ)": 48.1, "r²SCAN-D4": 36.7, "LC-ωPBE-D3(BJ)": 44.6, "CCSD(T)": 55.3, "ωB97M-V in C-PCM": 46.0}, {"member": "3 further water molecules", "ωB97M-V": 31.1, "PBE0-D3(BJ)": 36.0, "r²SCAN-D4": 33.0, "LC-ωPBE-D3(BJ)": 32.8, "CCSD(T)": 45.9, "ωB97M-V in C-PCM": 42.5}, {"member": "4 further water molecules", "ωB97M-V": 31.8, "PBE0-D3(BJ)": 34.1, "r²SCAN-D4": 30.7, "LC-ωPBE-D3(BJ)": 33.7, "ωB97M-V in C-PCM": 41.7}, {"member": "6 further water molecules", "ωB97M-V": 33.4, "PBE0-D3(BJ)": 38.6, "r²SCAN-D4": 34.7, "LC-ωPBE-D3(BJ)": 36.9, "ωB97M-V in C-PCM": 36.3}], "agreement": {"margin": 4.0, "all methods": {"on_each_member's_sign": {"agree": 6, "disagree": 0}, "on_each_pair's_order": {"agree": 10, "disagree": 2, "too_close_to_tell": 3}}, "PBE0-D3(BJ) against ωB97M-V": {"on_each_member's_sign": {"agree": 6, "disagree": 0}, "on_each_pair's_order": {"agree": 12, "disagree": 0, "too_close_to_tell": 3}, "mean_difference": 2.18, "mean_absolute_difference_as_percent_of_the_mean_size": 8.3, "mean_absolute_difference_in_changes_between_members_as_percent_of_their_mean_size": 16.3}, "r²SCAN-D4 against ωB97M-V": {"on_each_member's_sign": {"agree": 6, "disagree": 0}, "on_each_pair's_order": {"agree": 10, "disagree": 0, "too_close_to_tell": 5}, "mean_difference": -3.83, "mean_absolute_difference_as_percent_of_the_mean_size": 9.4, "mean_absolute_difference_in_changes_between_members_as_percent_of_their_mean_size": 19.7}, "LC-ωPBE-D3(BJ) against ωB97M-V": {"on_each_member's_sign": {"agree": 6, "disagree": 0}, "on_each_pair's_order": {"agree": 12, "disagree": 0, "too_close_to_tell": 3}, "mean_difference": 0.8, "mean_absolute_difference_as_percent_of_the_mean_size": 5.4, "mean_absolute_difference_in_changes_between_members_as_percent_of_their_mean_size": 10.4}, "ωB97M-V in C-PCM against ωB97M-V": {"on_each_member's_sign": {"agree": 6, "disagree": 0}, "on_each_pair's_order": {"agree": 11, "disagree": 0, "too_close_to_tell": 4}, "mean_difference": 6.93, "mean_absolute_difference_as_percent_of_the_mean_size": 13.3, "mean_absolute_difference_in_changes_between_members_as_percent_of_their_mean_size": 15.7}, "CCSD(T) against ωB97M-V": {"on_each_member's_sign": {"agree": 4, "disagree": 0}, "on_each_pair's_order": {"agree": 6, "disagree": 0}, "mean_difference": 13.7, "mean_absolute_difference_as_percent_of_the_mean_size": 22.2, "mean_absolute_difference_in_changes_between_members_as_percent_of_their_mean_size": 5.3}}}]}